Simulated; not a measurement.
{"material": "I4/m Ba₂CaWO₆(112) on F-43m ZnTe(110)", "family": "junctions of semiconductors and insulators", "design": {"substrate": "ZnTe", "film": "Ba2CaWO6", "fit": 1}, "method": "One abrupt interface between two stoichiometric slabs in vacuum, at 0 K, with the film strained to the substrate. Indices are on the axes of each space group's standard setting. Each crystal was relaxed beforehand in r²SCAN+rVV10 in VASP. The learned potential PET-MAD ranked its faces and endings, and with D3 chose the arrangement, and but for magnetic metals and some other magnets set the film's thinning and inner displacements and each slab's far face, which DFT holds as they are. r²SCAN+rVV10 in our DFT code (PAW, 480 eV, dipole correction) relaxed up to 6 Å on each side of the interface, and the same atoms of each slab alone, for up to three pairs of endings. The values are those of the pair with the highest work of separation less the cost of its two cuts, which is the potential's less what the bare slabs gain in DFT. Band edges are those of the unstrained bulk crystals in HSE06, plus any spin–orbit shift from r²SCAN in VASP, lined up by the atoms' potentials in each slab's middle, and followed to the interface along any field there.", "check_against_measurements": {"summary": "The valence offsets were compared with published measurements on 103 pairs, whatever face was measured, and the conduction offsets on 40, many of them derived from measured gaps. They were 0.91 and 0.93 eV off (root mean square). Half of the valence offsets were within 0.38 eV, but 19 missed by over 1 eV, and the worst by 3.9 eV. Sorted afterwards, those with a face that is said to be made neutral by a partly filled plane, or with a warning of a field, did no better than predicting no change, and those with a gap of over 6 eV were about 1.2 eV off. The work and the dipole are unchecked. About a fifth of the library was added after this comparison: most of its magnets, ordered alloys and semimetals, every crystal of over 24 atoms, and those with Pr, Nd or a noble gas.", "properties": {"valence offset": {"bar": "missed, with a mean error in a change of 0.92 eV, against a bar of 0.35 and 1.76 for predicting no change", "least_change_taken_as_resolved": "0.95 eV"}, "conduction offset": {"bar": "missed, with a mean error in a change of 0.70 eV, against a bar of 0.35 and 1.42 for predicting no change", "least_change_taken_as_resolved": "0.95 eV"}}}, "known_limit": "Our DFT code often warns that a k-mesh, which is shifted off Γ, lacks the crystal's symmetry. For 107 bulk crystals with that warning, the HSE06 gaps were within 0.1 eV of VASP's. Its effect on the slabs is untested.", "warnings": ["Nothing tests how far the two crystals would react in time, or whether this interface could be grown. Other faces, endings or oxygen contents can give very different values."], "caution": "Some of these results are doubtful; see the notes after them.", "substrate": {"formula": "ZnTe", "space_group": "F-43m", "lattice_lengths_A": [6.085, 6.085, 6.085], "face": "(110)", "cells_in_the_ending": 1, "outer_planes_before_relaxing": "ZnTe, ZnTe at 2.2 Å", "on_the_relaxed_bare_face": "each element's outermost atom lies at a depth of 0.0 Å for Te and 0.7 Å for Zn", "hse06_gap_eV": 2.03, "r2scan_rvv10_gap_without_spin_orbit_coupling_eV": 1.83, "spin_orbit_coupling_included": true, "bare_ionisation_energy_eV": 5.37, "bare_electron_affinity_eV": 3.34}, "film": {"formula": "Ba2CaWO6", "space_group": "I4/m", "lattice_lengths_A": [5.925, 5.925, 8.382], "face": "(112)", "cells_in_the_ending": 1, "outer_planes_before_relaxing": "O₂, Ba₂CaWO₂ at 1.6 Å, O₄ at 3.1 Å (the cut goes through a plane of O₄, and leaves it partly filled, with O₂)", "on_the_relaxed_bare_face": "each element's outermost atom lies at a depth of 0.0 Å for O, 0.9 Å for Ca, 1.0 Å for Ba and 1.3 Å for W", "note": "The lattice lengths are the unstrained crystal's, and the bare levels the strained film's.", "hse06_gap_eV": 4.25, "r2scan_rvv10_gap_without_spin_orbit_coupling_eV": 3.27, "spin_orbit_coupling_included": true, "bare_ionisation_energy_eV": 6.98, "bare_electron_affinity_eV": 2.74}, "fit": "1 cell of Ba₂CaWO₆(112) on 2 of ZnTe(110), with [11-1] along [001], in 52.4 Å² and 106 atoms; the film is strained by +2.7% and +2.7% in the plane and −1.7% along its normal", "values": {"valence_offset_eV": -2.57, "conduction_offset_eV": -0.36, "work_of_separation_J_per_m2": 0.77, "shortest_distance_across_A": 1.9, "interface_dipole_eV": -0.95, "alignment": "staggered (type II), with the lower conduction edge in Ba₂CaWO₆ and the higher valence edge in ZnTe"}, "standard_errors": {}, "definitions": {"valence_offset_eV": "The film's valence edge less the substrate's.", "conduction_offset_eV": "The film's conduction edge less the substrate's.", "work_of_separation_J_per_m2": "The energy to part the interface into two relaxed slabs, with the film still strained.", "shortest_distance_across_A": "The shortest distance between an atom of the substrate and one of the film.", "interface_dipole_eV": "How far joining raises the film's levels against the substrate's, from where a common vacuum level puts them."}, "search": ["the learned potential PET-MAD, with D3's dispersion, relaxed 32 placings of 2 pairs of endings, and has a work of separation of 0.80 J/m² for this one", "ZnTe ends, before relaxing and in one cell of its face, in ZnTe, ZnTe at 2.2 Å", "Ba₂CaWO₆ ends, before relaxing and in one cell of its face, in O₂, Ba₂CaWO₂ at 1.6 Å, O₄ at 3.1 Å (the cut goes through a plane of O₄, and leaves it partly filled, with O₂)"], "other_endings": ["in the same DFT with Ba₂CaWO₆ ending in O₂, Ba₂CaWO₂ at 1.4 Å, O₄ at 2.8 Å (the cut goes through a plane of O₄, and leaves it partly filled, with O₂), which ranks 0.06 J/m² behind: valence offset −2.29 eV, conduction offset −0.08 eV, dipole −1.17 eV and work of separation 0.67 J/m², with a bare ionisation energy of 6.49 eV for Ba₂CaWO₆ and O–Zn nearest across (its joined cell's furthest atom, of Zn, moved 0.88 Å)"], "bonding": "shortest distance across 1.90 Å (O–Zn, the film's atom first); contacts within 1.17 times their covalent radii and 0.7 Å of both atoms' shortest: O–Zn 1.9 per nm² at 1.90 Å, Ca–Te 3.8 per nm² at 3.59 Å, Ba–Te 3.8 per nm² at 3.88–3.89 Å", "structure": {"cell_A": [[0.0, 6.085, 0.0], [-8.606, 0.0, 0.0], [0.0, 0.0, 53.76]], "symbols": "Zn Te Zn Te Zn Te Zn Te Zn Te Zn Te Zn Te Zn Te Zn Te Zn Te Zn Te Zn Te Zn Te Zn Te Zn Te Zn Te Zn Te Zn Te O O O Ba Ba Ca W O O O O O O Ba Ba Ca W O O O O O O Ba Ba Ca W O O O O O O Ba Ba Ca W O O O O O O Ba Ba Ca W O O O O O O Ba Ba Ca W O O O O O O Ba Ba Ca W O O O", "substrate_atoms": 36, "positions_from_the_learned_potential_A": [[-4.31, 5.62, 8.08], [-2.15, 4.4, 7.36], [-2.15, 3.06, 9.62], [-4.31, 1.53, 9.72], [-4.3, 6.07, 11.87], [-2.15, 4.55, 11.83], [-2.15, 3.04, 13.99], [-4.3, 1.52, 13.99], [-4.3, 0.0, 16.14], [-2.15, 4.56, 16.14], [-2.15, 3.04, 18.29], [-4.3, 1.52, 18.29], [-4.3, 6.06, 20.44], [-2.14, 4.57, 20.43], [-2.2, 3.07, 22.61], [-4.3, 1.52, 22.56], [-4.3, 0.17, 24.77], [-2.26, 4.48, 24.8], [-0.01, 5.62, 8.08], [-6.46, 4.4, 7.36], [-6.46, 3.06, 9.62], [-0.0, 1.53, 9.72], [-8.61, 6.07, 11.87], [-6.45, 4.55, 11.83], [-6.45, 3.04, 13.99], [0.0, 1.52, 13.99], [0.0, 0.0, 16.14], [-6.45, 4.56, 16.14], [-6.45, 3.04, 18.29], [0.0, 1.52, 18.29], [-8.6, 0.03, 20.46], [-6.47, 4.57, 20.43], [-6.4, 3.07, 22.61], [-8.6, 1.54, 22.62], [-8.6, 5.57, 24.25], [-6.34, 4.48, 24.8], [-4.33, 2.61, 46.38], [-0.01, 0.05, 46.4], [-1.94, 4.78, 45.14], [-6.38, 1.77, 45.39], [-2.28, 1.76, 45.39], [-4.33, 4.58, 45.45], [-0.02, 4.95, 45.07], [-6.71, 4.76, 45.13], [-0.02, 5.93, 43.55], [-0.03, 3.08, 44.58], [-4.33, 0.52, 43.82], [-4.28, 3.32, 43.61], [-6.27, 1.86, 42.44], [-2.32, 4.92, 42.32], [-6.35, 4.9, 42.31], [-0.02, 1.86, 42.43], [-4.33, 1.85, 42.43], [-2.38, 1.78, 42.38], [-4.31, 3.2, 41.02], [-4.39, 0.46, 41.05], [-0.01, 3.53, 40.85], [-8.55, 0.18, 40.82], [-1.96, 4.94, 39.52], [-6.44, 1.84, 39.48], [-2.19, 1.84, 39.47], [-4.32, 4.89, 39.48], [-0.01, 4.89, 39.48], [-6.67, 4.84, 39.43], [-0.01, 0.16, 38.11], [-0.09, 3.5, 38.14], [-4.31, 0.49, 37.93], [-4.25, 3.23, 37.9], [-6.26, 1.9, 36.61], [-2.14, 4.89, 36.57], [-6.49, 4.89, 36.56], [-0.01, 1.84, 36.57], [-4.32, 1.85, 36.57], [-2.37, 1.8, 36.52], [-4.31, 3.2, 35.2], [-4.39, 0.46, 35.23], [-0.01, 3.54, 35.02], [-8.55, 0.19, 34.99], [-1.96, 4.94, 33.7], [-6.44, 1.84, 33.66], [-2.19, 1.85, 33.65], [-4.32, 4.89, 33.65], [-0.01, 4.89, 33.65], [-6.67, 4.84, 33.61], [-0.01, 0.16, 32.28], [-0.09, 3.51, 32.32], [-4.31, 0.49, 32.11], [-4.25, 3.23, 32.08], [-6.24, 1.91, 30.74], [-2.29, 4.89, 30.87], [-6.3, 4.87, 30.86], [-0.0, 1.83, 30.72], [-4.3, 1.84, 30.69], [-2.37, 1.84, 30.68], [-4.31, 3.15, 29.26], [-4.34, 0.39, 29.47], [-8.59, 3.96, 29.76], [-0.0, 0.66, 28.59], [-1.9, 5.03, 28.12], [-6.39, 1.85, 27.68], [-2.21, 1.87, 27.69], [-4.3, 5.04, 27.72], [-8.6, 4.83, 28.19], [-6.71, 5.05, 28.1], [-0.0, 3.46, 27.02], [-4.3, 0.87, 26.53]], "relaxed_positions_A": [[-4.31, 5.62, 8.08], [-2.15, 4.4, 7.36], [-2.15, 3.06, 9.62], [-4.31, 1.53, 9.72], [-4.3, 6.07, 11.87], [-2.15, 4.55, 11.83], [-2.15, 3.04, 13.99], [-4.3, 1.52, 13.99], [-4.3, 0.0, 16.14], [-2.15, 4.56, 16.14], [-2.15, 3.04, 18.29], [-4.3, 1.52, 18.29], [-4.3, 6.06, 20.44], [-2.13, 4.57, 20.44], [-2.2, 3.07, 22.6], [-4.3, 1.53, 22.56], [-4.3, 0.19, 24.78], [-2.28, 4.48, 24.81], [-0.01, 5.62, 8.08], [-6.46, 4.4, 7.36], [-6.46, 3.06, 9.62], [-0.0, 1.53, 9.72], [-8.61, 6.07, 11.87], [-6.45, 4.55, 11.83], [-6.45, 3.04, 13.99], [0.0, 1.52, 13.99], [0.0, 0.0, 16.14], [-6.45, 4.56, 16.14], [-6.45, 3.04, 18.29], [0.0, 1.52, 18.29], [-8.61, 0.04, 20.46], [-6.47, 4.57, 20.44], [-6.41, 3.07, 22.6], [-8.61, 1.54, 22.65], [-8.61, 5.55, 24.26], [-6.33, 4.48, 24.81], [-4.33, 2.59, 46.38], [-0.01, 0.03, 46.41], [-1.94, 4.76, 45.14], [-6.38, 1.74, 45.4], [-2.28, 1.74, 45.4], [-4.32, 4.56, 45.45], [-0.02, 4.92, 45.07], [-6.71, 4.74, 45.13], [-0.02, 5.9, 43.56], [-0.03, 3.05, 44.59], [-4.33, 0.49, 43.83], [-4.28, 3.3, 43.61], [-6.27, 1.84, 42.44], [-2.32, 4.9, 42.33], [-6.35, 4.88, 42.31], [-0.02, 1.84, 42.43], [-4.33, 1.83, 42.43], [-2.38, 1.76, 42.38], [-4.31, 3.18, 41.02], [-4.39, 0.44, 41.06], [-0.01, 3.51, 40.85], [-8.55, 0.16, 40.82], [-1.95, 4.92, 39.52], [-6.44, 1.82, 39.49], [-2.19, 1.82, 39.48], [-4.31, 4.86, 39.48], [-0.01, 4.87, 39.48], [-6.67, 4.82, 39.44], [-0.01, 0.13, 38.11], [-0.08, 3.48, 38.14], [-4.31, 0.47, 37.94], [-4.25, 3.21, 37.91], [-6.26, 1.87, 36.61], [-2.14, 4.86, 36.57], [-6.49, 4.87, 36.56], [-0.01, 1.82, 36.57], [-4.31, 1.82, 36.57], [-2.37, 1.78, 36.52], [-4.31, 3.18, 35.2], [-4.39, 0.44, 35.23], [-0.01, 3.51, 35.02], [-8.55, 0.16, 34.99], [-1.95, 4.92, 33.7], [-6.44, 1.82, 33.66], [-2.19, 1.82, 33.65], [-4.31, 4.87, 33.66], [-0.01, 4.87, 33.66], [-6.67, 4.82, 33.61], [-0.01, 0.14, 32.29], [-0.08, 3.48, 32.32], [-4.31, 0.47, 32.11], [-4.25, 3.21, 32.08], [-6.24, 1.89, 30.75], [-2.29, 4.85, 30.87], [-6.29, 4.84, 30.85], [-0.0, 1.81, 30.7], [-4.3, 1.82, 30.69], [-2.36, 1.82, 30.69], [-4.31, 3.14, 29.27], [-4.34, 0.37, 29.48], [-8.6, 3.95, 29.77], [0.01, 0.67, 28.56], [-1.9, 5.04, 28.16], [-6.39, 1.86, 27.67], [-2.21, 1.86, 27.68], [-4.3, 5.04, 27.72], [-8.6, 4.83, 28.2], [-6.7, 5.03, 28.15], [-0.01, 3.48, 27.03], [-4.3, 0.88, 26.55]], "largest_force_eV_per_A": 0.049}, "notes_on_the_results": {"warnings": ["In the slab of Ba₂CaWO₆, the elements' potentials have shifted from the bulk's by amounts that differ by 0.41 eV, and their mean places its edges.", "Ba₂CaWO₆'s bare levels, and so the dipole, are those of its partly filled plane, and may be far from a real surface's. So may the line-up, where the crystals hardly bond."]}, "run_times": ["structure search with the learned potential PET-MAD and D3 (106 atoms): 309 s on 16 vCPUs (AMD EPYC).", "r²SCAN+rVV10 potentials and edges of a bulk crystal in our DFT code, 2 runs (2 to 10 atoms): 4 to 16 s each on 16 vCPUs (AMD EPYC, Intel Xeon).", "HSE06 band edges of a bulk crystal in our DFT code, 2 runs (2 to 10 atoms): 11 to 26 s each on 16 vCPUs (AMD EPYC, Intel Xeon).", "r²SCAN+rVV10 relaxation of a slab in our DFT code, 5 runs (36 to 106 atoms): 45 to 580 s each on 16 vCPUs (Intel Xeon).", "r²SCAN+rVV10 single point of a slab in our DFT code, 5 runs (36 to 106 atoms): 46 to 407 s each on 16 vCPUs (Intel Xeon)."]}